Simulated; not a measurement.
{"material": "I-4 Ni₃P(110) on Fm-3m LiH(100)", "family": "metals on semiconductors and insulators", "design": {"substrate": "LiH", "film": "Ni3P", "fit": 1}, "method": "One abrupt interface between two stoichiometric slabs in vacuum, at 0 K, with the film strained to the substrate. Indices are on the axes of each space group's standard setting. Each crystal was relaxed beforehand in r²SCAN+rVV10 in VASP. The learned potential PET-MAD ranked its faces and endings, and with D3 chose the arrangement, and but for magnetic metals and some other magnets set the film's thinning and inner displacements and each slab's far face, which DFT holds as they are. r²SCAN+rVV10 in our DFT code (PAW, 480 eV, dipole correction) relaxed up to 6 Å on each side of the interface, and the same atoms of each slab alone, for up to three pairs of endings. The values are those of the pair with the highest work of separation less the cost of its two cuts, which is the potential's less what the bare slabs gain in DFT. Band edges are those of the unstrained bulk crystals in HSE06, plus any spin–orbit shift from r²SCAN in VASP, lined up by the atoms' potentials in each slab's middle, and followed to the interface along any field there.", "check_against_measurements": {"summary": "The barriers were compared with published measurements on 249 pairs, whatever face was measured and with a pair's two barriers related by its measured gap, and were 0.45 eV off for electrons and 0.53 for holes (root mean square), with the largest misses on wide gaps. Their differences between two substrates under one metal beat predicting none, though for electrons only narrowly without the gaps of over 5 eV, but those between two metals on one substrate didn't: they were 0.44 eV off against 0.38, though 70% of those measured at 0.2 eV or more had the right sign. The works were compared with those of 62 pairs, mostly from liquid drops on ceramics or glass and then raised by 28% (the median by which the solid metals' calculated surface energies exceed their liquids' measured surface tensions), and were 0.76 J/m² too high on average, most of all on nitrides, SiC and diamond, and their differences were worse than predicting none (1.04 against 0.54 J/m²). The dipole is unchecked. Where two metals' barriers were calculated to differ by 0.65 eV or more, the measured difference was typically a third of that, so a ranking of metals is the calculation's, and may not hold in real contacts. The 25 electron barriers that were calculated at 0.6 eV or less, with 1.5 eV or more for holes, were 0.5 eV too low on average. About a fifth of the library was added after this comparison: most of its magnets, ordered alloys and semimetals, every crystal of over 24 atoms, and those with Pr, Nd or a noble gas. Eleven electron barriers with those metals, seven of them Cr's, were then 0.77 eV off, or 0.43 without Cr on BN, which was 2.2 eV too low. Three more were stopped unfinished.", "properties": {"electron barrier": {"bar": "missed, with an error in a change of substrate of 0.63 eV, against a bar of 0.40 and 1.31 for predicting no change", "least_change_taken_as_resolved": "0.65 eV"}, "hole barrier": {"bar": "missed, with an error in a change of substrate of 0.80 eV, against a bar of 0.40 and 1.71 for predicting no change", "least_change_taken_as_resolved": "0.8 eV"}}, "failed": {"a barrier's change between two metals on one substrate": "an error of 0.44 eV, against a bar of 0.40 and 0.38 for predicting no change", "work of separation": "an error in a change of 1.04 J/m², against a bar of 0.45 and 0.54 for predicting no change"}}, "known_limit": "Against measurements of liquid metals on crystals with a gap, this method's works of separation did worse than predicting no change. They are those of ideal, clean faces, and can be many times the measured ones, above all on diamond, SiC and nitrides. Our DFT code often warns that a k-mesh, which is shifted off Γ, lacks the crystal's symmetry. For 107 bulk crystals with that warning, the HSE06 gaps were within 0.1 eV of VASP's. Its effect on the slabs is untested.", "warnings": ["Nothing tests how far the two crystals would react in time, or whether this interface could be grown. Other faces, endings or oxygen contents can give very different values."], "substrate": {"formula": "LiH", "space_group": "Fm-3m", "lattice_lengths_A": [3.991, 3.991, 3.991], "face": "(100)", "cells_in_the_ending": 1, "outer_planes_before_relaxing": "LiH, LiH at 2.0 Å", "on_the_relaxed_bare_face": "each element's outermost atom lies at a depth of 0.0 Å for H and 0.0 Å for Li", "hse06_gap_eV": 3.96, "r2scan_rvv10_gap_without_spin_orbit_coupling_eV": 3.59, "spin_orbit_coupling_included": false, "bare_ionisation_energy_eV": 5.19, "bare_electron_affinity_eV": 1.23}, "film": {"formula": "Ni3P", "space_group": "I-4", "lattice_lengths_A": [8.844, 8.844, 4.317], "face": "(110)", "cells_in_the_ending": 1, "outer_planes_before_relaxing": "Ni₂, NiP at 0.4 Å, P at 1.0 Å, Ni at 1.3 Å", "on_the_relaxed_bare_face": "each element's outermost atom lies at a depth of 0.0 Å for Ni and 0.1 Å for P", "note": "The lattice lengths are the unstrained crystal's, and the bare levels the strained film's.", "bare_work_function_eV": 4.89}, "fit": "3 cells of Ni₃P(110) on 10 of LiH(100), with [1-13] along [01-2], in 79.6 Å² and 276 atoms; the film is strained by +0.9% and −2.5% in the plane and +1.2% along its normal", "values": {"electron_barrier_eV": 1.35, "hole_barrier_eV": 2.61, "work_of_separation_J_per_m2": 1.13, "shortest_distance_across_A": 1.59, "interface_dipole_eV": 2.31}, "standard_errors": {}, "definitions": {"electron_barrier_eV": "The substrate's conduction edge less the Fermi level.", "hole_barrier_eV": "The Fermi level less the substrate's valence edge.", "work_of_separation_J_per_m2": "The energy to part the interface into two relaxed slabs, with the film still strained.", "shortest_distance_across_A": "The shortest distance between an atom of the substrate and one of the film.", "interface_dipole_eV": "How far joining raises the film's levels against the substrate's, from where a common vacuum level puts them."}, "search": ["the learned potential PET-MAD, with D3's dispersion, relaxed 32 placings, and has a work of separation of 1.43 J/m² for this one", "LiH ends, before relaxing and in one cell of its face, in LiH, LiH at 2.0 Å", "Ni₃P ends, before relaxing and in one cell of its face, in Ni₂, NiP at 0.4 Å, P at 1.0 Å, Ni at 1.3 Å"], "other_endings": [], "bonding": "shortest distance across 1.59 Å (Ni–H, the film's atom first); contacts within 1.17 times their covalent radii and 0.7 Å of both atoms' shortest: Ni–H 7.5 per nm² at 1.59–1.64 Å, Ni–Li 8.8 per nm² at 2.44–2.93 Å, P–Li 6.3 per nm² at 2.51–2.72 Å", "structure": {"cell_A": [[2.822, 8.466, 0.0], [-8.466, 2.822, 0.0], [0.0, 0.0, 43.2]], "symbols": "Li H Li H Li H Li H Li H Li H Li H Li H Li H Li H Li H Li H Li H Li H Li H Li H Li H Li H Li H Li H Li H Li H Li H Li H Li H Li H Li H Li H Li H Li H Li H Li H Li H Li H Li H Li H Li H Li H Li H Li H Li H Li H Li H Li H Li H Li H Li H Li H Li H Li H Li H Li H Li H Li H Li H Li H Li H Li H Li H Li H Li H Li H Li H Li H Li H Li H Li H Li H Li H Li H Li H Li H Li H Li H Li H Li H Li H Li H Li H Li H Li H Li H Li H Li H Li H Li H Li H Li H Li H Li H Ni Ni P Ni P Ni Ni Ni Ni Ni Ni P Ni P Ni Ni Ni Ni P Ni P Ni Ni Ni Ni Ni Ni P Ni P Ni Ni Ni Ni P Ni P Ni Ni Ni Ni Ni Ni P Ni P Ni Ni Ni Ni P Ni P Ni Ni Ni Ni Ni Ni P Ni P Ni Ni Ni Ni P Ni P Ni Ni Ni Ni Ni Ni P Ni P Ni Ni Ni Ni P Ni P Ni Ni Ni Ni Ni Ni P Ni P Ni Ni", "substrate_atoms": 180, "positions_from_the_learned_potential_A": [[-5.65, 2.82, 7.2], [-4.23, 4.23, 7.14], [-4.23, 4.23, 9.12], [-5.64, 2.82, 9.12], [-2.82, 5.64, 11.1], [-4.23, 4.23, 11.1], [-4.23, 4.23, 13.1], [-5.64, 5.64, 13.1], [-5.64, 2.82, 15.09], [-4.23, 4.23, 15.09], [-4.23, 4.23, 17.09], [-2.82, 2.82, 17.09], [-5.65, 2.84, 19.06], [-4.24, 4.24, 19.08], [-4.22, 4.23, 21.04], [-5.62, 2.9, 21.06], [-5.86, 2.77, 23.08], [-4.36, 4.04, 23.53], [-5.65, 5.64, 7.2], [-4.23, 7.06, 7.14], [-4.23, 7.06, 9.12], [-5.64, 5.64, 9.12], [-2.82, 8.47, 11.1], [-4.23, 7.06, 11.1], [-4.23, 7.06, 13.1], [-5.64, 8.47, 13.1], [-5.64, 5.64, 15.09], [-4.23, 7.06, 15.09], [-4.23, 7.06, 17.09], [-2.82, 5.64, 17.09], [-5.64, 5.65, 19.03], [-4.22, 7.03, 19.06], [-4.22, 7.06, 21.0], [-5.6, 5.68, 21.22], [-5.45, 5.81, 23.28], [-3.96, 7.12, 23.35], [-5.65, 8.46, 7.2], [-4.23, 9.88, 7.14], [-4.23, 9.88, 9.12], [-5.64, 8.47, 9.12], [-5.64, 2.82, 11.1], [-4.23, 9.88, 11.1], [-4.23, 9.88, 13.1], [-5.64, 11.29, 13.1], [-5.64, 8.47, 15.09], [-4.23, 9.88, 15.09], [-4.23, 9.88, 17.09], [-2.82, 8.47, 17.09], [-5.63, 8.47, 19.05], [-4.22, 9.9, 19.03], [-4.28, 9.88, 20.98], [-5.61, 8.43, 20.93], [-5.45, 8.97, 23.46], [-4.35, 10.11, 22.69], [-2.82, 2.82, 7.2], [-1.41, 4.23, 7.14], [-1.41, 4.23, 9.12], [-2.82, 2.82, 9.12], [-0.0, 5.64, 11.1], [-1.41, 4.23, 11.1], [-1.41, 4.23, 13.1], [-2.82, 5.64, 13.1], [-2.82, 2.82, 15.09], [-1.41, 4.23, 15.09], [-1.41, 4.23, 17.09], [-0.0, 2.82, 17.09], [-2.83, 2.82, 19.05], [-1.41, 4.21, 19.09], [-1.44, 4.2, 21.05], [-2.9, 2.81, 21.08], [-3.01, 2.5, 23.23], [-1.75, 3.94, 23.44], [-2.82, 5.64, 7.2], [-1.41, 7.06, 7.14], [-1.41, 7.06, 9.12], [-2.82, 5.64, 9.12], [-0.0, 8.47, 11.1], [-1.41, 7.06, 11.1], [-1.41, 7.06, 13.1], [-2.82, 8.47, 13.1], [-2.82, 5.64, 15.09], [-1.41, 7.06, 15.09], [-1.41, 7.06, 17.09], [-0.0, 5.64, 17.09], [-2.83, 5.63, 19.07], [-1.41, 7.02, 19.04], [-1.37, 6.99, 20.97], [-2.84, 5.59, 21.06], [-2.52, 5.72, 23.49], [-1.25, 6.93, 22.73], [-2.82, 8.46, 7.2], [-4.23, 1.41, 7.14], [-4.23, 1.41, 9.12], [-2.82, 8.47, 9.12], [-2.82, 2.82, 11.1], [-4.23, 1.41, 11.1], [-4.23, 1.41, 13.1], [-5.64, 2.82, 13.1], [-2.82, 8.47, 15.09], [-4.23, 1.41, 15.09], [-1.41, 9.88, 17.09], [-0.0, 8.47, 17.09], [-2.83, 8.46, 19.04], [-4.25, 1.42, 19.04], [-1.43, 9.86, 20.93], [-2.82, 8.45, 20.99], [-2.7, 8.31, 22.86], [-1.65, 9.7, 23.31], [2.82, 8.46, 7.2], [-7.05, 4.23, 7.14], [-7.06, 4.23, 9.12], [-8.46, 2.82, 9.12], [-5.64, 5.64, 11.1], [-7.06, 4.23, 11.1], [-7.06, 4.23, 13.1], [0.0, 2.82, 13.1], [0.0, 0.0, 15.09], [-7.06, 4.23, 15.09], [-7.06, 4.23, 17.09], [-5.64, 2.82, 17.09], [-0.01, 0.03, 19.04], [-7.04, 4.28, 19.08], [-7.07, 4.29, 21.02], [0.0, 0.11, 20.92], [2.68, 8.48, 22.82], [-7.11, 4.52, 23.36], [-0.0, 2.82, 7.2], [-7.05, 7.06, 7.14], [1.41, 4.23, 9.12], [0.0, 2.82, 9.12], [-5.64, 8.47, 11.1], [1.41, 4.23, 11.1], [1.41, 4.23, 13.1], [0.0, 5.64, 13.1], [0.0, 2.82, 15.09], [1.41, 4.23, 15.09], [1.41, 4.23, 17.09], [-5.64, 5.64, 17.09], [-0.01, 2.83, 19.07], [-7.04, 7.02, 19.07], [-6.99, 7.07, 21.01], [-0.0, 2.87, 21.16], [-0.38, 2.54, 23.28], [-6.58, 7.46, 23.51], [-0.0, 5.64, 7.2], [1.41, 7.06, 7.14], [1.41, 7.06, 9.12], [0.0, 5.64, 9.12], [2.82, 8.47, 11.1], [1.41, 7.06, 11.1], [1.41, 7.06, 13.1], [0.0, 8.47, 13.1], [0.0, 5.64, 15.09], [1.41, 7.06, 15.09], [1.41, 7.06, 17.09], [-5.64, 8.47, 17.09], [0.01, 5.62, 19.05], [1.41, 7.05, 19.02], [1.46, 7.04, 20.94], [0.06, 5.54, 21.03], [0.3, 5.82, 22.95], [1.49, 7.13, 22.71], [-0.0, 8.46, 7.2], [-1.41, 1.41, 7.14], [-1.41, 1.41, 9.12], [0.0, 8.47, 9.12], [-0.0, 2.82, 11.1], [-1.41, 1.41, 11.1], [-1.41, 1.41, 13.1], [-2.82, 2.82, 13.1], [-0.0, 8.47, 15.09], [-1.41, 1.41, 15.09], [-1.41, 1.41, 17.09], [2.82, 8.47, 17.09], [-0.0, 8.45, 19.04], [-1.42, 1.44, 19.04], [-1.49, 1.4, 21.0], [-0.05, 8.48, 20.93], [0.07, 8.3, 23.03], [-1.56, 1.28, 22.79], [1.56, 6.52, 36.06], [-4.29, 9.59, 36.05], [-5.38, 7.76, 35.89], [-5.49, 3.08, 35.78], [-6.94, 4.7, 35.46], [-8.09, 2.91, 34.95], [0.86, 7.45, 33.97], [-5.52, 8.99, 33.93], [-3.39, 10.07, 33.62], [-6.02, 4.05, 33.48], [-8.39, 2.82, 32.59], [-5.89, 7.72, 32.24], [1.25, 6.58, 31.64], [-7.32, 4.49, 31.72], [-4.76, 9.41, 31.32], [-5.82, 2.88, 31.27], [-5.86, 7.57, 29.94], [-7.95, 3.09, 29.97], [2.23, 6.9, 29.52], [-6.48, 5.06, 29.58], [-5.93, 3.0, 28.97], [-4.27, 9.6, 28.6], [1.77, 5.57, 27.72], [1.93, 8.05, 27.69], [-7.22, 3.52, 27.34], [-5.03, 2.2, 27.12], [-4.68, 9.25, 26.24], [1.63, 6.71, 25.83], [-6.46, 7.39, 25.08], [-6.43, 2.55, 25.49], [2.73, 8.45, 25.33], [-6.94, 4.7, 24.93], [-5.03, 5.58, 36.06], [-2.41, 5.83, 36.05], [-3.49, 4.0, 35.89], [-0.79, 7.79, 35.78], [-2.23, 9.41, 35.46], [-3.39, 7.61, 34.95], [-5.73, 6.51, 33.97], [-3.63, 5.23, 33.93], [-1.51, 6.3, 33.62], [-1.31, 8.75, 33.48], [-3.69, 7.52, 32.59], [-4.01, 3.96, 32.24], [-5.33, 5.64, 31.64], [-2.62, 9.2, 31.72], [-2.88, 5.64, 31.32], [-1.12, 7.58, 31.27], [-3.98, 3.82, 29.95], [-3.28, 7.81, 29.96], [-4.37, 5.97, 29.51], [-1.83, 9.8, 29.6], [-1.27, 7.73, 29.04], [-2.39, 5.83, 28.67], [-4.8, 4.64, 27.73], [-4.59, 7.12, 27.62], [-2.51, 8.23, 27.29], [-0.39, 6.87, 27.36], [-2.8, 5.62, 26.31], [-5.01, 5.81, 25.86], [-4.51, 3.77, 25.1], [-1.75, 7.36, 25.45], [-3.86, 7.42, 24.92], [-1.98, 9.56, 24.9], [-3.14, 1.82, 36.06], [-0.53, 2.06, 36.05], [1.21, 8.7, 35.89], [1.1, 4.02, 35.78], [-0.35, 5.64, 35.46], [-1.51, 3.85, 34.95], [-3.85, 2.75, 33.97], [-1.75, 1.47, 33.93], [0.37, 2.54, 33.62], [0.57, 4.99, 33.48], [-1.81, 3.76, 32.59], [0.69, 8.66, 32.24], [-3.45, 1.87, 31.64], [-0.74, 5.43, 31.72], [-1.0, 1.88, 31.32], [0.77, 3.82, 31.27], [0.74, 8.5, 29.98], [-1.38, 4.04, 29.97], [-2.48, 2.21, 29.55], [0.1, 5.99, 29.62], [0.67, 3.93, 28.99], [-0.49, 2.06, 28.69], [-0.13, 9.38, 27.83], [-2.74, 3.38, 27.65], [-0.66, 4.42, 27.39], [-6.93, 5.92, 27.14], [-0.95, 1.86, 26.35], [-3.06, 2.11, 25.87], [0.2, 8.4, 25.57], [0.13, 3.54, 25.53], [-1.91, 3.8, 25.01], [-0.26, 5.74, 25.3]], "relaxed_positions_A": [[-5.65, 2.82, 7.2], [-4.23, 4.23, 7.14], [-4.23, 4.23, 9.12], [-5.64, 2.82, 9.12], [-2.82, 5.64, 11.1], [-4.23, 4.23, 11.1], [-4.23, 4.23, 13.1], [-5.64, 5.64, 13.1], [-5.64, 2.82, 15.09], [-4.23, 4.23, 15.09], [-4.23, 4.23, 17.09], [-2.82, 2.82, 17.09], [-5.65, 2.84, 19.07], [-4.25, 4.24, 19.09], [-4.22, 4.24, 21.07], [-5.63, 2.89, 21.11], [-5.86, 2.78, 23.12], [-4.34, 4.05, 23.57], [-5.65, 5.64, 7.2], [-4.23, 7.06, 7.14], [-4.23, 7.06, 9.12], [-5.64, 5.64, 9.12], [-2.82, 8.47, 11.1], [-4.23, 7.06, 11.1], [-4.23, 7.06, 13.1], [-5.64, 8.47, 13.1], [-5.64, 5.64, 15.09], [-4.23, 7.06, 15.09], [-4.23, 7.06, 17.09], [-2.82, 5.64, 17.09], [-5.64, 5.65, 19.03], [-4.23, 7.03, 19.06], [-4.23, 7.07, 21.01], [-5.61, 5.69, 21.26], [-5.47, 5.81, 23.3], [-3.96, 7.11, 23.43], [-5.65, 8.46, 7.2], [-4.23, 9.88, 7.14], [-4.23, 9.88, 9.12], [-5.64, 8.47, 9.12], [-5.64, 2.82, 11.1], [-4.23, 9.88, 11.1], [-4.23, 9.88, 13.1], [-5.64, 11.29, 13.1], [-5.64, 8.47, 15.09], [-4.23, 9.88, 15.09], [-4.23, 9.88, 17.09], [-2.82, 8.47, 17.09], [-5.63, 8.47, 19.04], [-4.22, 9.9, 19.03], [-4.28, 9.88, 21.01], [-5.62, 8.43, 20.91], [-5.44, 9.0, 23.57], [-4.34, 10.08, 22.73], [-2.82, 2.82, 7.2], [-1.41, 4.23, 7.14], [-1.41, 4.23, 9.12], [-2.82, 2.82, 9.12], [0.0, 5.64, 11.1], [-1.41, 4.23, 11.1], [-1.41, 4.23, 13.1], [-2.82, 5.64, 13.1], [-2.82, 2.82, 15.09], [-1.41, 4.23, 15.09], [-1.41, 4.23, 17.09], [0.0, 2.82, 17.09], [-2.83, 2.82, 19.06], [-1.41, 4.22, 19.09], [-1.44, 4.21, 21.07], [-2.9, 2.82, 21.12], [-3.02, 2.52, 23.25], [-1.73, 3.94, 23.52], [-2.82, 5.64, 7.2], [-1.41, 7.06, 7.14], [-1.41, 7.06, 9.12], [-2.82, 5.64, 9.12], [0.0, 8.47, 11.1], [-1.41, 7.06, 11.1], [-1.41, 7.06, 13.1], [-2.82, 8.47, 13.1], [-2.82, 5.64, 15.09], [-1.41, 7.06, 15.09], [-1.41, 7.06, 17.09], [0.0, 5.64, 17.09], [-2.82, 5.63, 19.07], [-1.41, 7.03, 19.04], [-1.38, 7.0, 21.01], [-2.84, 5.6, 21.07], [-2.55, 5.71, 23.53], [-1.28, 6.94, 22.77], [-2.82, 8.46, 7.2], [-4.23, 1.41, 7.14], [-4.23, 1.41, 9.12], [-2.82, 8.47, 9.12], [-2.82, 2.82, 11.1], [-4.23, 1.41, 11.1], [-4.23, 1.41, 13.1], [-5.64, 2.82, 13.1], [-2.82, 8.47, 15.09], [-4.23, 1.41, 15.09], [-1.41, 9.88, 17.09], [0.0, 8.47, 17.09], [-2.83, 8.46, 19.05], [-4.25, 1.43, 19.05], [-1.44, 9.86, 20.97], [-2.83, 8.45, 21.01], [-2.74, 8.33, 22.89], [-1.67, 9.69, 23.34], [2.82, 8.46, 7.2], [-7.05, 4.23, 7.14], [-7.06, 4.23, 9.12], [-8.46, 2.82, 9.12], [-5.64, 5.64, 11.1], [-7.06, 4.23, 11.1], [-7.06, 4.23, 13.1], [0.0, 2.82, 13.1], [0.0, 0.0, 15.09], [-7.06, 4.23, 15.09], [-7.06, 4.23, 17.09], [-5.64, 2.82, 17.09], [-0.01, 0.02, 19.05], [-7.04, 4.27, 19.09], [-7.07, 4.3, 21.06], [-0.01, 0.09, 20.94], [2.67, 8.48, 22.87], [-7.1, 4.53, 23.39], [-0.0, 2.82, 7.2], [-7.05, 7.06, 7.14], [1.41, 4.23, 9.12], [0.0, 2.82, 9.12], [-5.64, 8.47, 11.1], [1.41, 4.23, 11.1], [1.41, 4.23, 13.1], [0.0, 5.64, 13.1], [0.0, 2.82, 15.09], [1.41, 4.23, 15.09], [1.41, 4.23, 17.09], [-5.64, 5.64, 17.09], [-0.01, 2.83, 19.07], [-7.05, 7.03, 19.07], [-7.0, 7.08, 21.01], [-0.01, 2.87, 21.19], [-0.36, 2.55, 23.33], [-6.58, 7.49, 23.59], [-0.0, 5.64, 7.2], [1.41, 7.06, 7.14], [1.41, 7.06, 9.12], [0.0, 5.64, 9.12], [2.82, 8.47, 11.1], [1.41, 7.06, 11.1], [1.41, 7.06, 13.1], [0.0, 8.47, 13.1], [0.0, 5.64, 15.09], [1.41, 7.06, 15.09], [1.41, 7.06, 17.09], [-5.64, 8.47, 17.09], [0.01, 5.63, 19.06], [1.41, 7.05, 19.02], [1.46, 7.04, 20.97], [0.06, 5.55, 21.05], [0.29, 5.81, 22.98], [1.47, 7.13, 22.75], [-0.0, 8.46, 7.2], [-1.41, 1.41, 7.14], [-1.41, 1.41, 9.12], [0.0, 8.47, 9.12], [0.0, 2.82, 11.1], [-1.41, 1.41, 11.1], [-1.41, 1.41, 13.1], [-2.82, 2.82, 13.1], [0.0, 8.47, 15.09], [-1.41, 1.41, 15.09], [-1.41, 1.41, 17.09], [2.82, 8.47, 17.09], [-0.0, 8.45, 19.05], [-1.42, 1.44, 19.04], [-1.49, 1.4, 21.03], [-0.06, 8.48, 20.94], [0.04, 8.31, 23.07], [-1.57, 1.3, 22.83], [1.58, 6.53, 36.15], [-4.28, 9.6, 36.13], [-5.36, 7.77, 35.97], [-5.47, 3.09, 35.87], [-6.92, 4.71, 35.55], [-8.07, 2.91, 35.04], [0.87, 7.46, 34.05], [-5.5, 9.0, 34.01], [-3.37, 10.07, 33.7], [-6.0, 4.06, 33.57], [-8.37, 2.82, 32.67], [-5.87, 7.73, 32.32], [1.27, 6.59, 31.72], [-7.3, 4.5, 31.8], [-4.74, 9.41, 31.4], [-5.8, 2.89, 31.35], [-5.84, 7.57, 30.01], [-7.93, 3.09, 30.04], [2.23, 6.9, 29.6], [-6.46, 5.06, 29.65], [-5.91, 2.98, 29.04], [-4.27, 9.59, 28.67], [1.78, 5.58, 27.8], [1.94, 8.06, 27.76], [-7.2, 3.52, 27.41], [-5.03, 2.18, 27.18], [-4.66, 9.24, 26.29], [1.64, 6.69, 25.91], [-6.46, 7.38, 25.16], [-6.42, 2.56, 25.56], [2.75, 8.44, 25.42], [-6.94, 4.7, 25.0], [-5.01, 5.59, 36.15], [-2.4, 5.83, 36.13], [-3.48, 4.0, 35.97], [-0.77, 7.79, 35.87], [-2.22, 9.41, 35.55], [-3.37, 7.62, 35.04], [-5.71, 6.52, 34.05], [-3.62, 5.24, 34.01], [-1.49, 6.31, 33.7], [-1.3, 8.76, 33.57], [-3.67, 7.53, 32.67], [-3.99, 3.97, 32.32], [-5.31, 5.64, 31.72], [-2.6, 9.2, 31.8], [-2.86, 5.65, 31.4], [-1.1, 7.59, 31.35], [-3.97, 3.82, 30.01], [-3.26, 7.8, 30.05], [-4.37, 5.97, 29.57], [-1.81, 9.79, 29.67], [-1.25, 7.71, 29.11], [-2.38, 5.81, 28.75], [-4.78, 4.63, 27.79], [-4.59, 7.11, 27.66], [-2.5, 8.22, 27.36], [-0.41, 6.86, 27.41], [-2.79, 5.63, 26.39], [-5.02, 5.78, 25.91], [-4.49, 3.76, 25.16], [-1.74, 7.37, 25.52], [-3.85, 7.4, 25.0], [-1.99, 9.56, 24.95], [-3.13, 1.83, 36.15], [-0.51, 2.07, 36.13], [1.23, 8.71, 35.97], [1.11, 4.03, 35.87], [-0.33, 5.65, 35.55], [-1.49, 3.85, 35.04], [-3.83, 2.76, 34.05], [-1.74, 1.48, 34.01], [0.39, 2.55, 33.7], [0.59, 5.0, 33.57], [-1.79, 3.76, 32.67], [0.71, 8.67, 32.32], [-3.43, 1.88, 31.72], [-0.72, 5.44, 31.8], [-0.98, 1.89, 31.4], [0.78, 3.83, 31.35], [0.76, 8.51, 30.05], [-1.36, 4.03, 30.05], [-2.48, 2.21, 29.6], [0.11, 5.99, 29.69], [0.69, 3.91, 29.07], [-0.49, 2.05, 28.74], [-0.13, 9.37, 27.88], [-2.73, 3.37, 27.7], [-0.64, 4.42, 27.46], [-6.93, 5.93, 27.21], [-0.97, 1.85, 26.41], [-3.08, 2.08, 25.92], [0.21, 8.38, 25.62], [0.14, 3.53, 25.6], [-1.9, 3.8, 25.09], [-0.26, 5.74, 25.36]], "largest_force_eV_per_A": 0.029}, "run_times": ["structure search with the learned potential PET-MAD and D3 (276 atoms): 381 s on 16 vCPUs (AMD EPYC).", "r²SCAN+rVV10 potentials and edges of a bulk crystal in our DFT code (2 atoms): 5 s on 16 vCPUs (AMD EPYC).", "HSE06 band edges of a bulk crystal in our DFT code (2 atoms): 6 s on 16 vCPUs (Intel Xeon).", "r²SCAN+rVV10 relaxation of a slab in our DFT code, 3 runs (96 to 276 atoms): 113 to 428 s each on 16 vCPUs (AMD EPYC, Intel Xeon).", "r²SCAN+rVV10 single point of a slab in our DFT code, 3 runs (96 to 276 atoms): 56 to 492 s each on 16 vCPUs (AMD EPYC, Intel Xeon)."]}